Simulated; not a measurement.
{"property": "formation energy and charge levels of a defect in a 2D semiconductor or insulator", "host": "monolayer SnSe₂ (1T)", "formula": "SnSe2", "defect": "an interstitial of Se inside the layer", "symbol": "Se_i", "series": ["Interstitials in monolayer SnSe₂, with what is put in changing", "Monolayers with Se as an interstitial, with the host changing"], "method": "Plane-wave PAW DFT, on a free-standing monolayer that repeats only in its plane, with no symmetry and no vibrations. r²SCAN+rVV10 made 10 rough relaxations in a cell of 36 sites at one k-point, from different sites, and from the lowest neutral shapes among 120 relaxations in the learned potential PET-MAD and in another.", "no_result": "No interstitial was found, since from every start the neutral atom came out of the layer or displaced another. In the lowest of their ends: One Se lies 1.02 Å beyond the sheet's outer plane of atoms, with 1 Se at 2.26 Å and 1 Sn at 2.67 Å. Of the host's atoms, these have drawn apart: Se–Sn from 2.71 to 3.79 Å. The sheet bends by 0.1 Å across the cell.", "run_times": ["r²SCAN+rVV10 single point (36 atoms): 18 s on 4 vCPUs (AMD EPYC).", "r²SCAN+rVV10 rough relaxations of the search, up to eight in turn, in the DFT code, 2 runs (37 atoms): 209 to 558 s each on 4 vCPUs (AMD EPYC).", "relaxations with a learned potential, and not DFT (37 atoms): 13 s on one shared H100.", "relaxations with the learned potential PET-MAD, and not DFT (37 atoms): 87 s on 16 vCPUs (AMD EPYC)."]}